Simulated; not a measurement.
{"reaction": "Hf(OH)3I + H2O → Hf(OH)4 + HI", "what": "Protolysis in the gas: the OH of H2O takes the place of I on Hf, and that leaves with its H.", "about": "One reaction of two uncharged molecules in the gas. The first is a precursor for atomic layer or chemical vapour deposition, a fragment of one or the product of its earlier exchanges, and the other a co-reactant, etchant, by-product or radical that it may meet. Such reactions run where doses overlap, and are only analogues of those on a surface. The reaction was listed by rule, so the same pair may react faster in another way, and its molecules may never have been made. Each is taken as a monomer, though some, such as BH3 and many of Al's, dimerise. Formulas show which atoms are joined, and no multiple bonds.", "method": {"program": "PySCF 2.15.1, in Gaussian basis sets with density fitting. Elements beyond Kr have scalar-relativistic core potentials, and lighter ones no relativity.", "search": "The learned potential OrbMol-v2 searched each molecule's shapes, conformers and spins. It sought the path from random guesses with the bonds half made, and by drawing the free molecules together, and followed each saddle down on both sides. Isomers of one complex are taken to interconvert freely.", "structures": "The lowest few forms of each molecule and the lowest path's saddles were relaxed in ωB97X-D3(BJ), in def2-TZVP with def2-SVP on C and H. So were that path's intermediates, and the reactants' complex and the deepest one where the potential binds them by over 34 kJ/mol, in one whole spin. That functional also gave the harmonic vibrations (by finite differences), the dipoles, the Mayer bond orders and the Hirshfeld charges, whose free atoms are spherical, spin-restricted Hartree–Fock ones.", "energies": "Single points on those structures in def2-TZVPD, with no counterpoise correction. ωB97M-V is the main method, and each molecule has the spin that is lowest in it. Open shells are unrestricted, and so is a singlet saddle, pair's complex or molecule with a partly filled d shell, where ωB97X-D3(BJ) finds that lower. Those states were tested for stability only in that functional, from which the others start. The d⁰ molecules of Cr, Ru and Os were tested too, unless a doubt says otherwise, but are taken as open shells only where all four functionals prefer that by 8 kJ/mol or more, since exact exchange favours it. Other singlet molecules are restricted and untested. r²SCAN has no exact exchange, and usually puts barriers too low. Spin–orbit coupling is left out, but for the levels of free O, OH and halogen atoms, which are from separate first-order PBE0 runs in our DFT code.", "CCSD(T)": "On restricted Hartree–Fock orbitals with a frozen core, in def2-TZVPP, plus MP2's change on going to def2-QZVPP. It isn't extrapolated to a complete basis. Transition metals' outer s and p shells, and the d shells of Ga to Br and In to I, are correlated in these valence bases with no counterpoise correction, which overbinds their saddles and complexes (by up to 26 kJ/mol, or 39%, in a few tests in MP2).", "thermal_terms": "Ideal gases at 1 bar, of rigid rotors with unscaled harmonic vibrations, each in one conformer. The entropy of modes under about 100 cm⁻¹ is damped by Grimme's formula. All the methods share these terms.", "rates": "Transition-state theory from the free reactants over each saddle, with Eckart's tunnelling. That is in series with their meeting, as hard spheres 5 Å across, and with the products' parting, by detailed balance with such a meeting (or for a single product, with its falling apart at kT/h). They're forward rates, in the limit of high pressure, with any complex in a steady state. An error of 10 kJ/mol changes one eightfold at 300 °C. The shared entropies' error can be tenfold too, and isn't in the spread."}, "known_errors": ["Against measurements on small molecules, ωB97M-V missed three of our five marks. Its reaction enthalpies are off by 7 kJ/mol on average (8%) in 27 cases with no transition metal, which passed, and by 20 (24%) in 14 with one, which missed. Its 16 rates of abstraction are off threefold on average, which passed. Its 12 other rates are off twentyfold, and their changes between like cases by 106%, which missed. The worst are its only two of transition metals: Ti(NMe2)4 with NH3 is ten million times too slow, for no known reason, and Fe(CO)4 with H2, which changes spin, 20,000 times too fast. Its 20 activation energies are off by 7 kJ/mol (42%), which missed. In that order CCSD(T), which lacks that Ti case, is off by 6%, 16%, elevenfold, eightfold and 21%. Four more cases have no calculated rate. Nearly all the rates are of silanes and germanes, and none is of Mo, W, Ru, Rh or Ir, nor of an exchange between centres, a silylation, an addition to an oxo or a transfer of O.", "In 47 random cases with a rate, most of them small, a separate search from other random starts gave one over ten times higher in 1 (2%), by 300,000 times, and over ten times lower in 2.", "DFT refines only the potential's lowest saddle for a stage, unless that fails. "], "molecules": {"Hf(OH)3I": {"spin": "singlet", "reacting_bonds": ["Hf–I 2.72 Å, order 0.97"], "charges_e": ["Hf +0.78"], "dipole_D": 3.84, "symmetry_number": 3}, "H2O": {"spin": "singlet", "reacting_bonds": ["H–O 0.96 Å, order 1.00"], "dipole_D": 2.05, "symmetry_number": 2}, "Hf(OH)4": {"spin": "singlet", "reacting_bonds": ["Hf–O 1.93 Å, order 0.99"], "charges_e": ["Hf +0.88"], "dipole_D": 0.11, "symmetry_number": 12}, "HI": {"spin": "singlet", "reacting_bonds": ["H–I 1.61 Å, order 0.99"], "dipole_D": 0.51, "symmetry_number": 1}}, "reaction_enthalpy_at_298_K_kJ_mol": {"ωB97M-V": 24.2, "PW6B95-D3(BJ)": 28.6, "PBE0-D3(BJ)": 34.0, "r²SCAN-D4": 27.8, "CCSD(T)": 27.9, "range": "9.8 kJ/mol, 34% of their mean size", "signs": "agree"}, "of_which_zero_point_kJ_mol": -14.6, "reaction_entropy_at_298_K_J_mol_K": 11.6, "ωB97M-V_reaction_free_energy_at_1_bar_kJ_mol": {"100 °C": 20.0, "200 °C": 18.9, "300 °C": 17.7, "400 °C": 16.3}, "paths": [{"whole_spin": "singlet", "tries": 300, "path": "The lowest found. A lower one may exist.", "stages": [{"saddle_between": "the reactants' complex and the products' complex, by descents in DFT", "imaginary_mode_cm-1": "235i", "enthalpy_over_the_free_reactants_at_298_K_kJ_mol": {"ωB97M-V": 19.5, "PW6B95-D3(BJ)": 21.4, "PBE0-D3(BJ)": 17.3, "r²SCAN-D4": 7.2, "CCSD(T)": 21.1, "range": "14.2 kJ/mol, 82% of their mean size", "signs": "agree"}, "of_which_zero_point_kJ_mol": -9.2, "entropy_at_298_K_J_mol_K": -140.7, "parting": ["Hf–I 3.46 Å, order 0.18", "H–O 1.52 Å, order 0.16"], "forming": ["Hf–O 2.03 Å, order 0.78", "H–I 1.71 Å, order 0.78"], "charge_on_the_first_reactants_atoms_e": 0.06, "structure_Å": "Hf 0.00 0.00 0.00; I 0.21 -1.63 -3.04; O -0.49 1.44 -1.20; H -0.74 1.61 -2.11; O -1.38 -1.34 0.24; H -1.90 -1.99 -0.23; O 0.29 0.81 1.72; H 0.10 1.24 2.55; O 1.80 -0.82 -0.47; H 1.38 -1.37 -1.82; H 2.67 -0.85 -0.08"}], "lowest_complexes_found": [{"what": "the reactants' complex", "enthalpy_over_the_free_reactants_at_298_K_kJ_mol": {"ωB97M-V": -59.4, "PW6B95-D3(BJ)": -54.4, "PBE0-D3(BJ)": -56.1, "r²SCAN-D4": -60.9, "range": "6.5 kJ/mol, 11% of their mean size", "signs": "agree"}, "entropy_at_298_K_J_mol_K": -141.4, "parting": ["Hf–I 2.77 Å, order 0.84", "H–O 0.97 Å, order 0.95"], "forming": ["Hf–O 2.37 Å, order 0.34", "H–I 2.88 Å, order 0.03"], "charge_on_the_first_reactants_atoms_e": -0.18}]}], "rates": {"°C": [100, 200, 300, 400], "log10_rate_constant_cm3_per_molecule_and_s": {"ωB97M-V": [-16.6, -15.9, -15.4, -15.0], "PW6B95-D3(BJ)": [-16.8, -16.1, -15.5, -15.1], "PBE0-D3(BJ)": [-16.3, -15.6, -15.2, -14.8], "r²SCAN-D4": [-14.9, -14.5, -14.2, -14.0], "CCSD(T)": [-16.8, -16.0, -15.5, -15.1], "range": [1.9, 1.6, 1.3, 1.1]}, "ωB97M-V_log10_chance_per_collision": [-7.3, -6.6, -6.2, -5.8], "ωB97M-V_limited_at_300_°C_by": "a saddle", "ωB97M-V_tunnelling_factor_at_the_highest_saddle": [1.0, 1.0, 1.0, 1.0]}, "run_times": ["search over shapes, conformers and spins, with the learned potential OrbMol-v2, 4 runs (2 to 9 atoms): 7 to 37 s each on 4 vCPUs (AMD EPYC, Intel Xeon).", "ωB97X-D3(BJ) relaxations and vibrations, and single points in four functionals, in PySCF, 2 runs (8 to 9 atoms): 186 to 502 s each on 8 vCPUs (AMD EPYC, Intel Xeon).", "ωB97X-D3(BJ) relaxations and vibrations, and single points in four functionals, in PySCF, 2 runs (2 to 3 atoms): 11 to 18 s each on 4 vCPUs (AMD EPYC).", "search for a reaction's path, with the learned potential OrbMol-v2, 2 runs (11 atoms): 206 to 438 s each on 16 vCPUs (AMD EPYC).", "ωB97X-D3(BJ) saddle search and vibrations, and single points in four functionals, in PySCF (11 atoms): 1,291 s on 8 vCPUs (AMD EPYC).", "ωB97X-D3(BJ) relaxation of a complex, its vibrations, and single points in four functionals, in PySCF (11 atoms): 710 s on 8 vCPUs (Intel Xeon).", "CCSD(T) in a triple-zeta basis, and MP2 in that and a quadruple-zeta one, in PySCF, 2 runs (8 to 11 atoms): 1,069 to 3,080 s each on 16 vCPUs (AMD EPYC, Intel Xeon).", "CCSD(T) in a triple-zeta basis, and MP2 in that and a quadruple-zeta one, in PySCF, 2 runs (2 to 3 atoms): 5 s each on 4 vCPUs (AMD EPYC).", "CCSD(T) in a triple-zeta basis, and MP2 in that and a quadruple-zeta one, in PySCF (9 atoms): 768 s on 8 vCPUs (AMD EPYC)."]}